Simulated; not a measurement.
{"series": "Reactions of NbBr5 in the gas: insertion at Nb–Br", "what_changes": "the other molecule", "about": "These values are gathered from the members' own records, and the series may have further members that aren't given here. A pair of members is compared in the methods that have both. The methods disagree on it if two put it in opposite orders, each by more than any stated margin, and it's otherwise too close to tell if one is within that margin. Signs are counted likewise. A percentage is null where the mean size is within the margin. Agreement between methods doesn't show that they're right.", "quantities": [{"quantity": "the reaction's enthalpy at 298 K, in kJ/mol", "methods_and_checks": ["Single points in def2-TZVPD in PySCF, on ωB97X-D3(BJ) structures (or in a few cases ωB97X-V's) that the learned potential OrbMol-v2 proposed, with harmonic thermal terms. Each is one reaction of free molecules in the gas, which was listed by rule, and the pair may react faster in another way. Against measurements on small molecules, ωB97M-V missed three of our five marks. Its reaction enthalpies are off by 7 kJ/mol on average (8%) in 27 cases with no transition metal, which passed, and by 20 (24%) in 14 with one, which missed. Its 16 rates of abstraction are off threefold on average, which passed. Its 12 other rates are off twentyfold, and their changes between like cases by 106%, which missed. The worst are its only two of transition metals: Ti(NMe2)4 with NH3 is ten million times too slow, for no known reason, and Fe(CO)4 with H2, which changes spin, 20,000 times too fast. Its 20 activation energies are off by 7 kJ/mol (42%), which missed. In that order CCSD(T), which lacks that Ti case, is off by 6%, 16%, elevenfold, eightfold and 21%. Four more cases have no calculated rate. Nearly all the rates are of silanes and germanes, and none is of Mo, W, Ru, Rh or Ir, nor of an exchange between centres, a silylation, an addition to an oxo or a transfer of O."], "members": [{"member": "NbBr5 + SiCl2 → Nb(SiBrCl2)Br4", "note": "Its own record has doubts.", "ωB97M-V": -138.0, "PW6B95-D3(BJ)": -145.2, "PBE0-D3(BJ)": -152.6, "r²SCAN-D4": -138.2}, {"member": "NbBr5 + SiF2 → Nb(SiBrF2)Br4", "note": "Its own record has doubts.", "ωB97M-V": -131.4, "PW6B95-D3(BJ)": -137.2, "PBE0-D3(BJ)": -146.2, "r²SCAN-D4": -141.5}, {"member": "NbBr5 + SiH2 → Nb(SiH2Br)Br4", "note": "Its own record has doubts.", "ωB97M-V": -237.9, "PW6B95-D3(BJ)": -244.3, "PBE0-D3(BJ)": -249.4, "r²SCAN-D4": -237.0}], "agreement": {"margin": 4.0, "all methods": {"on_each_member's_sign": {"agree": 3, "disagree": 0}, "on_each_pair's_order": {"agree": 2, "disagree": 0, "too_close_to_tell": 1}}, "PW6B95-D3(BJ) against ωB97M-V": {"on_each_member's_sign": {"agree": 3, "disagree": 0}, "on_each_pair's_order": {"agree": 3, "disagree": 0}, "mean_difference": -6.47, "mean_absolute_difference_as_percent_of_the_mean_size": 3.8, "mean_absolute_difference_in_changes_between_members_as_percent_of_their_mean_size": 1.3}, "PBE0-D3(BJ) against ωB97M-V": {"on_each_member's_sign": {"agree": 3, "disagree": 0}, "on_each_pair's_order": {"agree": 3, "disagree": 0}, "mean_difference": -13.6, "mean_absolute_difference_as_percent_of_the_mean_size": 8.1, "mean_absolute_difference_in_changes_between_members_as_percent_of_their_mean_size": 3.1}, "r²SCAN-D4 against ωB97M-V": {"on_each_member's_sign": {"agree": 3, "disagree": 0}, "on_each_pair's_order": {"agree": 2, "disagree": 0, "too_close_to_tell": 1}, "mean_difference": -3.13, "mean_absolute_difference_as_percent_of_the_mean_size": 2.2, "mean_absolute_difference_in_changes_between_members_as_percent_of_their_mean_size": 10.3}}}]}